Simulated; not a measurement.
{"film": "amorphous In–Ga–Zn oxide (In:Ga:Zn = 3:1:1)", "defect": "two H in an oxygen vacancy", "series": "Pairs of H in oxygen vacancies in amorphous In–Ga–Zn oxide (In:Ga:Zn = 3:1:1), from site to site", "method": "Plane-wave PAW DFT in our DFT code, at the one k-point (¼, ¼, ¼) and at the film's own fixed lattice. r²SCAN found the structures, with the middle of a smooth cutoff at 330 eV in the searches and then at 540 eV. HSE06, DD-PBE0 and HISS are single points at those structures, at 510 eV. DD-PBE0 has 1/ε∞ = 0.26 of exact exchange, by the film's calculated ε∞, and HISS is a double range-separated hybrid. An even number of electrons was relaxed without spin, and then tested for a lower magnetic state in r²SCAN, but in the hybrids only at saddles with a narrow gap. \"HSE06, relaxed\" is no single point, but has each structure converged again in HSE06. At each charge DFT relaxed starting structures about the site, and for a full shell that stayed there a learned potential proposed more. The lowest form at the site was taken, which needn't be the lowest in the cell. Where hops were searched, it then settled, step by step, into any lower minimum that it reaches with its electrons kept, either over less than 0.2 eV or, if that minimum is no hop away, by a way no higher than its lowest hop. Values are for the settled form unless they say otherwise. At charge 0 only forms with both H on metals were searched, and others may lie lower. At +2, which was searched less widely, the pair is H₂, or one H on metal with a hydroxyl near it. A hop moves an O or H by over 1.5 Å to another site, or changes what an H is bonded to. It keeps any trapped electrons at every minimum and saddle on its way, and in r²SCAN has a barrier back of at least 0.15 eV. Its barrier is r²SCAN's highest saddle over the start, with no zero-point energy or correction for images. Where it has several, those within 0.1 eV of that one were tested too, and some lower ones, as where its prefactor is large. Its rate adds the waiting time over any of them that lengthens the wait by a quarter or more in some method. An untested one may still be the slowest. A rate is along that one way, and counts no time in any minimum but the start. A hop's end may fall further. A single hop may be undone, so these aren't the activation energies of diffusion. Climbing-image nudged elastic bands (NEBs) ran towards the likeliest neighbouring minima. A saddle was sought at each hump, and any that converged was relaxed down both sides, until saddles, or NEBs with no hump, joined the two ends, or a few rounds had run. The lowest hops found are given, with each sort of end in turn. Rates are from harmonic transition-state theory with quantum modes and no thermal expansion, times Skodje and Truhlar's tunnelling factor for a parabolic barrier. A prefactor is one saddle's rate divided by exp(−barrier/kT), so it includes the zero-point energy, which the barrier leaves out. Every method's rate has r²SCAN's prefactor, in which any other mode within 15 cm⁻¹ of zero counts as 15. The modes are the whole cell's, at the lower cutoff. Structures and charges are r²SCAN's. In, Ga and Zn count as bonded to O within 2.65, 2.35 and 2.5 Å, and to H within 2.45, 2.2 and 2.25. A bond to O is broken or made if it passes that by 0.15 Å on both sides. Coordinates are in Å from the O, the vacant site, the H or the middle of two H.", "film's_making": "The film is modelled by 8 cubic, periodic and stoichiometric cells of 168 atoms, with no surface and no hydrogen of their own. A learned potential cooled each from a melt, at 10 K/ps from 1,900 to 700 K, at no pressure. r²SCAN relaxed the cells to zero pressure, though a cube keeps a shear stress of about 1 GPa, and aged them: it put a vacancy (neutral, and +2) or a proton at each O, or a hydride beside each metal atom, relaxed, undid that and relaxed again, and kept any form that was over 0.04 eV lower with no O–O or metal–metal bond. A wider search can still find lower ones. A sputtered or ALD film isn't made so, and its structure may differ.", "known_errors": "At 34 sites r²SCAN's search was repeated with twice the effort and another seed. Of their 50 lowest barriers, 37 stayed within 0.05 eV. The rest moved by a median of 24%, and three several-fold, mostly as the defect began in another form. At the full cutoff and with opposite finite differences, 12 hops' r²SCAN prefactors moved by 0.08 of a decade (root mean square; 20%), but the harmonic approximation itself wasn't tested. Converged again in cells eight times as large, in r²SCAN at the lower cutoff, 61 barriers moved by 0.10 eV (root mean square; 12% of their mean), and most where the defect rearranges the film widely. Nine more had saddles whose filled level lay over r²SCAN's conduction edge or within 0.3 eV of it, and at least four of those ionised. Even with their electrons kept at the defect, the nine fell by 25% on average (17% in HSE06 at those structures), and two by over 75%. At the same structures, 31 r²SCAN barriers differed in VASP by 0.05 eV (root mean square; 6%). Against the RPA at the same structures, 36 barriers of defects with H were on average 12% lower in r²SCAN, and 7 to 8% in HSE06 and DD-PBE0, while HISS's scattered by 12%. For 24 of bare vacancies, the root mean square difference was 5% in HSE06 and DD-PBE0, 10% in r²SCAN and 14% in HISS.", "lab_check": "We found no measured barrier or rate that is known to be this defect's, so these values are unchecked. Models of films' anneals and transistors' drift that were built on like calculations have missed their tests against measurements.", "cell": {"atoms": "In42 Ga14 Zn14 O98", "side_Å": 13.0, "film's_density_g/cm³": 6.27}, "site": "cell 3, site 136 (In3Ga), an O that was chosen at random, apart from its cell's others", "charges": [{"charge": "0", "start": {"vacant_O_site_in_the_perfect_film": {"its_metals_(and_how_many_O_each_has)": "Ga at 1.87 Å (5 O), In at 2.18 Å (5 O), In at 2.25 Å (6 O), In at 2.30 Å (5 O)", "Bader_charge_e": -1.31, "electron's_potential_energy_over_the_mean_at_O_eV": -0.34}, "hydrogen_is": "two H on metals", "hydrogen": [{"nearest_O_Å": 2.335, "its_metals": "In at 1.70 Å (3 O)", "other_H_Å": 2.285, "Bader_charge_e": -0.34}, {"nearest_O_Å": 2.501, "its_metals": "Ga at 1.66 Å (4 O), In at 1.92 Å (5 O)", "other_H_Å": 2.285, "Bader_charge_e": -0.48}]}, "search": "31 relaxations at neighbouring places, 23 NEBs and 25 saddles", "ionising": "It can give electrons to the conduction band, as it becomes one H on metal and a hydroxyl. In r²SCAN the lowest such way found has its top 0.65 eV over the start. That is only an upper bound, and has no rate, since the band lies well over its true edge at this k-point.", "hops": [{"hop": "H moves among the metals", "saddles_on_the_way": 1, "H_moves_Å": [3.52, 0.17], "film's_change": {"furthest_move": "In by 0.66 Å", "move_over_0.5_Å": "1 In and 3 O", "bonds_broken": "1 In–O", "bonds_made": "1 In–O and 1 Ga–O"}, "saddle": {"its_unstable_mode_moves_most": "H", "hydrogen": [{"nearest_O_Å": 2.407, "its_metals": "In at 1.85 Å (5 O)", "other_H_Å": 4.823, "Bader_charge_e": -0.44}, {"nearest_O_Å": 2.533, "its_metals": "Ga at 1.67 Å (4 O), In at 2.03 Å (5 O)", "other_H_Å": 4.823, "Bader_charge_e": -0.49}], "atoms_within_3.5_Å_of_the_moving_H_xyz": "H 0.00 0.00 0.00; In -1.40 1.18 0.19; Zn 1.36 -0.91 -1.58; O 0.20 -2.29 -0.70; O 0.50 2.36 0.45; O -2.54 -0.63 0.04; Zn -1.52 -2.16 0.38; O 2.05 -0.71 1.56; In 0.42 -0.36 2.77; In 2.55 1.08 0.55; O 2.31 0.76 -1.45; O -1.44 0.52 2.53; O -2.06 1.20 -2.05; O -0.33 -2.56 1.90; In 1.65 -2.68 0.88; O 0.38 -0.85 -3.29", "imaginary_wavenumber_cm⁻¹": 120}, "end": {"hydrogen_is": "two H on metals", "hydrogen": [{"nearest_O_Å": 2.478, "its_metals": "In at 1.91 Å (5 O), In at 1.99 Å (5 O)", "other_H_Å": 5.185, "Bader_charge_e": -0.46}, {"nearest_O_Å": 2.536, "its_metals": "Ga at 1.67 Å (4 O), In at 2.03 Å (5 O)", "other_H_Å": 5.185, "Bader_charge_e": -0.49}]}, "end_over_the_start_eV": {"r²SCAN": 0.22, "HSE06": 0.39, "DD-PBE0": 0.41, "HISS": 0.61, "HSE06, relaxed": 0.34}, "barrier_eV": {"r²SCAN": 0.4, "HSE06": 0.58, "DD-PBE0": 0.6, "HISS": 0.82, "HSE06, relaxed": 0.59}, "barrier's_range_across_methods": {"eV": 0.42, "percent_of_their_mean": 71}, "zero-point_change_eV": -0.08, "rates": {"100 °C": {"prefactor_THz": 88.0, "log10_of_the_rate_per_second": {"r²SCAN": 8.6, "HSE06": 6.1, "DD-PBE0": 5.9, "HISS": 2.9, "HSE06, relaxed": 6.0}, "range_in_decades": 5.7, "H's_rate_over_D's": 1.5}, "250 °C": {"prefactor_THz": 56.0, "log10_of_the_rate_per_second": {"r²SCAN": 9.9, "HSE06": 8.1, "DD-PBE0": 8.0, "HISS": 5.9, "HSE06, relaxed": 8.1}, "range_in_decades": 4.1, "H's_rate_over_D's": 1.3}, "400 °C": {"prefactor_THz": 45.0, "log10_of_the_rate_per_second": {"r²SCAN": 10.7, "HSE06": 9.3, "DD-PBE0": 9.2, "HISS": 7.5, "HSE06, relaxed": 9.3}, "range_in_decades": 3.2, "H's_rate_over_D's": 1.2}}}, {"hop": "H moves among the metals", "saddles_on_the_way": 1, "at_the_highest": "a rearrangement on the way", "H_moves_Å": [1.43, 1.89], "film's_change": {"furthest_move": "O by 1.54 Å", "move_over_0.5_Å": "3 O", "bonds_broken": "2 In–O", "bonds_made": "4 In–O"}, "saddle": {"its_unstable_mode_moves_most": "O", "hydrogen": [{"nearest_O_Å": 2.459, "its_metals": "Ga at 1.68 Å (4 O), In at 1.87 Å (4 O)", "other_H_Å": 2.073, "Bader_charge_e": -0.45}, {"nearest_O_Å": 2.462, "its_metals": "In at 1.70 Å (4 O), In at 2.15 Å (6 O)", "other_H_Å": 2.073, "Bader_charge_e": -0.4}], "moving_O's_metals": "Ga at 1.76 Å (4 O), In at 2.04 Å (6 O)", "atoms_within_3.5_Å_of_the_moving_O_xyz": "O 0.00 0.00 0.00; Ga 0.84 -1.52 -0.27; In -0.23 1.82 0.88; H -2.05 0.70 1.17; O 1.24 1.46 -2.04; In 2.61 0.96 -0.57; O 2.63 -1.09 -0.09; O -0.16 1.05 2.81; O 0.63 -2.18 -1.97; O 2.16 1.55 1.45; O -1.32 2.73 -0.61; O 0.57 -3.00 0.93; In -3.24 -0.49 0.89", "imaginary_wavenumber_cm⁻¹": 126}, "end": {"hydrogen_is": "two H on metals", "hydrogen": [{"nearest_O_Å": 2.553, "its_metals": "Ga at 1.68 Å (4 O), In at 2.02 Å (4 O)", "other_H_Å": 2.529, "Bader_charge_e": -0.48}, {"nearest_O_Å": 2.321, "its_metals": "In at 1.71 Å (4 O), In at 2.32 Å (6 O)", "other_H_Å": 2.529, "Bader_charge_e": -0.37}]}, "end_over_the_start_eV": {"r²SCAN": 0.45, "HSE06": 0.41, "DD-PBE0": 0.4, "HISS": 0.28, "HSE06, relaxed": 0.42}, "barrier_eV": {"r²SCAN": 0.65, "HSE06": 0.62, "DD-PBE0": 0.62, "HISS": 0.53, "HSE06, relaxed": 0.63}, "barrier's_range_across_methods": {"eV": 0.12, "percent_of_their_mean": 20}, "zero-point_change_eV": 0.02, "rates": {"100 °C": {"prefactor_THz": 2.7, "log10_of_the_rate_per_second": {"r²SCAN": 3.6, "HSE06": 4.0, "DD-PBE0": 4.1, "HISS": 5.3, "HSE06, relaxed": 3.9}, "range_in_decades": 1.6, "H's_rate_over_D's": 1.0}, "250 °C": {"prefactor_THz": 3.2, "log10_of_the_rate_per_second": {"r²SCAN": 6.2, "HSE06": 6.5, "DD-PBE0": 6.6, "HISS": 7.4, "HSE06, relaxed": 6.4}, "range_in_decades": 1.2, "H's_rate_over_D's": 1.0}, "400 °C": {"prefactor_THz": 3.4, "log10_of_the_rate_per_second": {"r²SCAN": 7.7, "HSE06": 7.9, "DD-PBE0": 7.9, "HISS": 8.6, "HSE06, relaxed": 7.8}, "range_in_decades": 0.9, "H's_rate_over_D's": 1.0}}}, {"hop": "from two H on metals to one H on metal and a hydroxyl", "saddles_on_the_way": 1, "H_moves_Å": [2.49, 0.14], "film's_change": {"furthest_move": "In by 0.59 Å", "move_over_0.5_Å": "1 In and 1 O", "bonds_broken": "1 In–O", "bonds_made": "1 Ga–O and 1 Zn–O"}, "saddle": {"its_unstable_mode_moves_most": "H", "hydrogen": [{"nearest_O_Å": 1.659, "its_metals": "In at 1.71 Å (3 O)", "other_H_Å": 3.805, "Bader_charge_e": -0.09}, {"nearest_O_Å": 2.532, "its_metals": "Ga at 1.72 Å (4 O), In at 2.13 Å (5 O)", "other_H_Å": 3.805, "Bader_charge_e": -0.51}], "atoms_within_3.5_Å_of_the_moving_H_xyz": "H 0.00 0.00 0.00; O -0.59 1.51 0.34; In 0.00 -1.13 -1.29; O -0.99 -0.68 2.20; Zn 0.12 2.24 -1.35; In -0.14 1.27 2.40; O -2.12 -2.04 -0.58; O 2.21 -1.22 -1.61; O 1.65 -2.35 1.17; In -2.81 -0.98 1.26; Zn 3.01 -1.22 0.17; Zn -0.06 -2.30 2.31; O 0.62 1.29 -2.96; O -0.96 -1.06 -3.10; In -2.47 2.42 0.20", "imaginary_wavenumber_cm⁻¹": 576}, "end": {"hydrogen_is": "one H on metal and a hydroxyl", "hydrogen": [{"nearest_O_Å": 0.981, "next_O_Å": 1.91, "between_those_O_Å": 2.65, "nearest_O's_metals": "Zn at 2.05 Å (4 O), In at 2.23 Å (6 O), In at 2.29 Å (5 O)", "other_H_Å": 4.624, "Bader_charge_e": 0.55}, {"nearest_O_Å": 2.519, "its_metals": "Ga at 1.68 Å (4 O), In at 2.02 Å (5 O)", "other_H_Å": 4.624, "Bader_charge_e": -0.5}], "trapped_electrons": {"of_the_highest_filled_level": "In with 3 O has 23% (and gains 0.75 e)"}}, "end_over_the_start_eV": {"r²SCAN": -0.24, "HSE06": -0.16, "DD-PBE0": -0.09, "HISS": 0.25, "HSE06, relaxed": -0.23}, "barrier_eV": {"r²SCAN": 0.72, "HSE06": 0.78, "DD-PBE0": 0.79, "HISS": 0.96, "HSE06, relaxed": 0.78}, "barrier's_range_across_methods": {"eV": 0.23, "percent_of_their_mean": 29}, "zero-point_change_eV": -0.07, "rates": {"100 °C": {"prefactor_THz": 76.0, "log10_of_the_rate_per_second": {"r²SCAN": 4.1, "HSE06": 3.4, "DD-PBE0": 3.1, "HISS": 0.9, "HSE06, relaxed": 3.4}, "range_in_decades": 3.2, "H's_rate_over_D's": 2.4}, "250 °C": {"prefactor_THz": 44.0, "log10_of_the_rate_per_second": {"r²SCAN": 6.7, "HSE06": 6.2, "DD-PBE0": 6.0, "HISS": 4.4, "HSE06, relaxed": 6.1}, "range_in_decades": 2.3, "H's_rate_over_D's": 1.9}, "400 °C": {"prefactor_THz": 34.0, "log10_of_the_rate_per_second": {"r²SCAN": 8.1, "HSE06": 7.7, "DD-PBE0": 7.6, "HISS": 6.4, "HSE06, relaxed": 7.7}, "range_in_decades": 1.8, "H's_rate_over_D's": 1.7}}, "notes": ["At the end, in r²SCAN, HSE06 and HISS, the highest filled level lies over the conduction edge or within 0.3 eV of it, so in a larger cell the band may take its electrons."]}]}], "note_on_the_runs": "A run of rough relaxations has up to four, with the time of all and the steps of the longest.", "run_times": ["rough r²SCAN relaxations of a search, in our DFT code, 8 runs (169 atoms): 346 to 640 s each on 8 vCPUs (AMD EPYC).", "rough r²SCAN bands, with their saddles and descents, in our DFT code, 23 runs (169 atoms): 175 to 3,162 s each on 8 vCPUs (AMD EPYC, Intel Xeon).", "r²SCAN saddle search and single point, in our DFT code, 4 runs (169 atoms): 286 to 365 s each on 8 vCPUs (AMD EPYC, Intel Xeon).", "single points in HSE06, DD-PBE0, HISS, with the search for lower states, in our DFT code, 6 runs (169 atoms): 39 to 47 s each on one H200.", "HSE06 saddle search and single point, in our DFT code, 3 runs (169 atoms): 27 to 29 s each on one H200.", "r²SCAN relaxation and single point, in our DFT code, 3 runs (169 atoms): 298 to 494 s each on 8 vCPUs (AMD EPYC).", "HSE06 relaxation and single point, in our DFT code, 3 runs (169 atoms): 20 to 23 s each on one H200.", "the whole cell's rough r²SCAN force constants, by finite differences, in our DFT code, 4 runs (169 atoms): 166 to 208 s each on one H200."]}